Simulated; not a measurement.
{"formula": "CaNi4Cu", "space_group": "P-6m2", "property": "magnetocrystalline anisotropy and orbital moments", "method": {"name": "r²SCAN with spin–orbit coupling, in the projected form, by second variation, summed by tetrahedra, without the spins' canting", "program": "dft", "known_error": "On 20 ferromagnetic metals in our tests, given their measured structures and orders, it had the measured easy direction for 16 and the anisotropy constant within a factor of two for 10, but another order can reverse its sign. r²SCAN has no unique form for spins that can tilt. On 60 random magnets with small cells, in the DFT code but with smearing, older PAW data and coarser k-meshes, the spin–orbit part in its multicollinear form, which we trust less, differed from the projected form's by a median of 21%, and had the other sign for 6."}, "notes": ["The anisotropy field is 2K/M, the magnetic hardness is √(K/μ₀M²), and the bound on the energy product is for a coercivity as large as that field.", "The anisotropy is for 0 K, and includes the dipolar energy. We haven't tested the orbital moments against measurements.", "An element's sites are numbered as they come in the structure.", "The remaining notes are on the crystal's structure and ground state.", "r²SCAN can give a metal moments that are too large, or that the real one lacks, and can choose the wrong order."], "structure": {"cell": {"a": 4.901, "c": 3.914}, "sites": [["Ca", "1a", 0, 0, 0], ["Ni", "1c", "1/3", "2/3", 0], ["Ni", "3k", 0.4992, 0.5008, 0.5], ["Cu", "1e", "2/3", "1/3", 0]], "relaxed_in": "r²SCAN", "starting_structure": "a guess, made by putting other elements into another crystal's structure, and relaxing or resizing it with learned potentials"}, "values": {"anisotropy_constant_MJ_per_m3": 0.28, "anisotropy_energy_meV_per_magnetic_atom": 0.035, "easy_axis": "c", "direction_is_clear_of_the_k_point_error": true, "anisotropy_field_T": 2.8, "magnetic_hardness_parameter": 2.36, "bound_on_the_energy_product_kJ_per_m3": 12, "spin_magnetisation_T": 0.25, "orbital_moments_μB": {"spins along c": {"Ni1": 0.036, "Ni2": 0.042, "Cu": 0.001}, "spins along a": {"Ni1": 0.046, "Ni2": 0.038, "Cu": 0.002}}}, "ground_state": {"method": "r²SCAN", "program": "dft", "energy_above_hull_meV_per_atom": 0, "magnetic_order": "ferromagnetic"}, "notes_on_the_results": {"notes": ["Spin–orbit coupling is added to the collinear state by second variation. In r²SCAN the spin moments within atomic spheres are Ca −0.04, Ni1 0.56, Ni2 0.50 μB.", "The easy axis is c. Spins at right angles to it, along a, cost 0.0350 meV per magnetic atom more, so K = 0.275 MJ/m³, to within about 0.017 from the k-points and how they are summed.", "In meV per magnetic atom, the energy along a less that along c is made of +0.0381 from spin–orbit coupling in second variation with smearing, −0.0036 from removing the smearing and +0.0005 from the dipolar fields between the atoms (without a sample's shape). Half the change in each element's spin–orbit energy is Ca −0.0001, Ni +0.0426, Cu −0.0029. That splits what two elements cause together equally between them, and would add up to the first part if second order were exact.", "Orbital moments are means over a site's atoms, projected on orthogonalised (Löwdin) atomic orbitals, in second variation, and positive where parallel to the atom's spin.", "The dipolar part is summed over the spin density of the run without spin–orbit coupling. It leaves out each atom's field on itself, taking an atom to be all the points that lie nearest to it. With touching spheres as the atoms, it would be +0.0006 meV per magnetic atom, in place of +0.0005.", "In its projected form, r²SCAN sees the spin density only along the direction that is being tested, so a tilt of the spins away from that direction has no exchange field. Symmetry lets the spins cant when they lie along some of these directions. The projected form leaves out the energy of that canting, which can exceed the whole anisotropy, and reverse its sign.", "The finest k-mesh has 17,280 points. The directions' energies are summed on it by tetrahedra, which have no smearing but converge more slowly with the k-mesh. The density, the spin and orbital moments and the elements' shares have a Gaussian smearing of 0.1 eV. The PAW data and the cutoff, of 528 eV, are the defaults of the DFT code."]}, "run_times": {"this_property": ["r²SCAN single point (6 atoms, 640 k-points, spin-polarised): 39 s on 4 vCPUs (Intel Xeon).", "NumPy and SciPy, dipolar sum over the spin density: 5 s on 4 vCPUs (Intel Xeon).", "r²SCAN single point with force-theorem magnetic anisotropy, continued from the converged state, 2 runs (6 atoms, 640 k-points, spin-polarised): 4.8 min (5,120-point k-mesh for the non-self-consistent bands) and 9.1 min (17,280-point k-mesh for the non-self-consistent bands) on 4 vCPUs (Intel Xeon).", "Together these used 59 vCPU-minutes."]}}